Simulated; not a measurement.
{"material": "Fm-3m PbSe(110) on Pnma YScO₃(100)", "family": "junctions of semiconductors and insulators", "design": {"substrate": "YScO3", "film": "PbSe", "fit": 1}, "method": "One abrupt interface between two stoichiometric slabs in vacuum, at 0 K, with the film strained to the substrate. Indices are on the axes of each space group's standard setting. Each crystal was relaxed beforehand in r²SCAN+rVV10 in VASP. The learned potential PET-MAD ranked its faces and endings, and with D3 chose the arrangement, and but for magnetic metals and some other magnets set the film's thinning and inner displacements and each slab's far face, which DFT holds as they are. r²SCAN+rVV10 in our DFT code (PAW, 480 eV, dipole correction) relaxed up to 6 Å on each side of the interface, and the same atoms of each slab alone, for up to three pairs of endings. The values are those of the pair with the highest work of separation less the cost of its two cuts, which is the potential's less what the bare slabs gain in DFT. Band edges are those of the unstrained bulk crystals in HSE06, plus any spin–orbit shift, lined up by the atoms' potentials in each slab's middle, and followed to the interface along any field there. The spin–orbit shifts of PbSe are HSE06's own, on that build. They're how far the whole zone's edges move, against the mean potential, when the coupling is turned on. The spin–orbit shifts of YScO₃ are from r²SCAN in VASP.", "check_against_measurements": {"summary": "The valence offsets were compared with published measurements on 103 pairs, whatever face was measured, and the conduction offsets on 40, many of them derived from measured gaps. They were 0.91 and 0.93 eV off (root mean square). Half of the valence offsets were within 0.38 eV, but 19 missed by over 1 eV, and the worst by 3.9 eV. Sorted afterwards, those with a face that is said to be made neutral by a partly filled plane, or with a warning of a field, did no better than predicting no change, and those with a gap of over 6 eV were about 1.2 eV off. The work and the dipole are unchecked. About a fifth of the library was added after this comparison: most of its magnets, ordered alloys and semimetals, every crystal of over 24 atoms, and those with Pr, Nd or a noble gas.", "properties": {"valence offset": {"bar": "missed, with a mean error in a change of 0.92 eV, against a bar of 0.35 and 1.76 for predicting no change", "least_change_taken_as_resolved": "0.95 eV"}, "conduction offset": {"bar": "missed, with a mean error in a change of 0.70 eV, against a bar of 0.35 and 1.42 for predicting no change", "least_change_taken_as_resolved": "0.95 eV"}}}, "known_limit": "Our DFT code often warns that a k-mesh, which is shifted off Γ, lacks the crystal's symmetry. For 107 bulk crystals with that warning, the HSE06 gaps were within 0.1 eV of VASP's. Its effect on the slabs is untested.", "warnings": ["Nothing tests how far the two crystals would react in time, or whether this interface could be grown. Other faces, endings or oxygen contents can give very different values."], "caution": "Some of these results are doubtful; see the notes after them.", "substrate": {"formula": "YScO3", "space_group": "Pnma", "lattice_lengths_A": [5.715, 7.888, 5.417], "face": "(100)", "cells_in_the_ending": 1, "outer_planes_before_relaxing": "O₂, YO at 0.8 Å, Sc₂ at 1.1 Å, YO at 1.4 Å", "on_the_relaxed_bare_face": "each element's outermost atom lies at a depth of 0.0 Å for O, 0.7 Å for Y and 0.9 Å for Sc", "hse06_gap_eV": 6.29, "r2scan_rvv10_gap_without_spin_orbit_coupling_eV": 5.03, "spin_orbit_coupling_included": true, "bare_ionisation_energy_eV": 7.09, "bare_electron_affinity_eV": 0.8}, "film": {"formula": "PbSe", "space_group": "Fm-3m", "lattice_lengths_A": [6.145, 6.145, 6.145], "face": "(110)", "cells_in_the_ending": 1, "outer_planes_before_relaxing": "PbSe, PbSe at 2.2 Å", "on_the_relaxed_bare_face": "each element's outermost atom lies at a depth of 0.0 Å for Se and 0.0 Å for Pb", "note": "The lattice lengths are the unstrained crystal's, and the bare levels the strained film's.", "hse06_gap_eV": 0.15, "r2scan_rvv10_gap_without_spin_orbit_coupling_eV": 0.57, "spin_orbit_coupling_included": true, "bare_ionisation_energy_eV": 4.69, "bare_electron_affinity_eV": 4.54}, "fit": "3 cells of PbSe(110) on 2 of YScO₃(100), with [1-1-2] along [010], in 85.5 Å² and 206 atoms; the film is strained by +4.8% and +1.8% in the plane and −2.5% along its normal", "values": {"valence_offset_eV": 2.7, "conduction_offset_eV": -3.44, "work_of_separation_J_per_m2": 0.73, "shortest_distance_across_A": 2.33, "interface_dipole_eV": 0.3, "alignment": "straddling (type I), with the lower conduction edge in PbSe and the higher valence edge in PbSe"}, "standard_errors": {}, "definitions": {"valence_offset_eV": "The film's valence edge less the substrate's.", "conduction_offset_eV": "The film's conduction edge less the substrate's.", "work_of_separation_J_per_m2": "The energy to part the interface into two relaxed slabs, with the film still strained.", "shortest_distance_across_A": "The shortest distance between an atom of the substrate and one of the film.", "interface_dipole_eV": "How far joining raises the film's levels against the substrate's, from where a common vacuum level puts them."}, "search": ["the learned potential PET-MAD, with D3's dispersion, relaxed 32 placings, and has a work of separation of 0.79 J/m² for this one", "YScO₃ ends, before relaxing and in one cell of its face, in O₂, YO at 0.8 Å, Sc₂ at 1.1 Å, YO at 1.4 Å", "PbSe ends, before relaxing and in one cell of its face, in PbSe, PbSe at 2.2 Å"], "other_endings": [], "bonding": "shortest distance across 2.33 Å (Pb–O, the film's atom first); contacts within 1.17 times their covalent radii and 0.7 Å of both atoms' shortest: Pb–O 3.5 per nm² at 2.33–2.46 Å, Se–Sc 2.3 per nm² at 2.88–3.12 Å, Se–Y 2.3 per nm² at 2.93–3.07 Å, Pb–Sc 1.2 per nm² at 3.39 Å", "structure": {"cell_A": [[0.0, 7.888, 0.0], [-10.834, 0.0, 0.0], [0.0, 0.0, 56.0]], "symbols": "O O Y O Sc Sc O Y O O O O Y O Sc Sc O Y O O O O Y O Sc Sc O Y O O O O Y O Sc Sc O Y O O O O Y O Sc Sc O Y O O O O Y O Sc Sc O Y O O O O Y O Sc Sc O Y O O O O Y O Sc Sc O Y O O O O Y O Sc Sc O Y O O O O Y O Sc Sc O Y O O O O Y O Sc Sc O Y O O O O Y O Sc Sc O Y O O O O Y O Sc Sc O Y O O O O Y O Sc Sc O Y O O Pb Se Pb Se Pb Se Pb Se Pb Se Pb Se Pb Se Pb Se Pb Se Pb Se Pb Se Pb Se Pb Se Pb Se Pb Se Pb Se Pb Se Pb Se Pb Se Pb Se Pb Se Pb Se Pb Se Pb Se Pb Se Pb Se Pb Se Pb Se Pb Se Pb Se Pb Se Pb Se Pb Se", "substrate_atoms": 140, "positions_from_the_learned_potential_A": [[-1.98, 3.81, 7.02], [-1.98, 0.14, 7.02], [-2.62, 5.92, 7.69], [-4.84, 1.97, 7.47], [-5.59, 0.12, 7.88], [-5.59, 3.83, 7.88], [-0.51, 5.92, 8.03], [-2.76, 1.98, 8.03], [-3.84, 4.49, 8.98], [-3.84, 7.35, 8.98], [-1.02, 3.44, 9.62], [-1.02, 0.51, 9.63], [-5.27, 5.92, 10.29], [-3.43, 1.97, 10.3], [-2.74, 0.02, 10.66], [-2.74, 3.92, 10.66], [-2.03, 5.92, 10.91], [-0.11, 1.97, 11.05], [-4.37, 4.48, 11.81], [-4.37, 7.35, 11.81], [-1.68, 3.41, 12.42], [-1.68, 0.53, 12.42], [-2.81, 5.92, 13.16], [-4.71, 1.97, 13.19], [-5.42, 0.0, 13.52], [-5.42, 3.94, 13.52], [-0.7, 5.92, 13.85], [-2.61, 1.97, 13.88], [-3.73, 4.48, 14.62], [-3.73, 7.36, 14.62], [-1.03, 3.41, 15.28], [-1.03, 0.53, 15.28], [-5.31, 5.92, 16.01], [-3.41, 1.97, 16.05], [-2.71, 0.0, 16.38], [-2.71, 3.94, 16.38], [-2.01, 5.92, 16.7], [-0.1, 1.97, 16.74], [-4.39, 4.48, 17.48], [-4.39, 7.36, 17.48], [-1.68, 3.41, 18.13], [-1.68, 0.53, 18.13], [-2.81, 5.92, 18.87], [-4.71, 1.97, 18.91], [-5.42, 0.0, 19.23], [-5.42, 3.94, 19.23], [-0.7, 5.92, 19.56], [-2.61, 1.97, 19.6], [-3.73, 4.48, 20.34], [-3.73, 7.36, 20.34], [-1.07, 3.35, 20.94], [-1.0, 0.5, 21.01], [-5.32, 5.88, 21.7], [-3.39, 1.96, 21.79], [-2.69, 7.89, 22.08], [-2.7, 3.93, 22.06], [-2.0, 5.91, 22.35], [-0.11, 1.98, 22.47], [-4.38, 4.47, 23.18], [-4.39, 7.32, 23.14], [-1.68, 3.46, 23.84], [-1.69, 0.49, 23.9], [-2.66, 5.86, 24.51], [-4.72, 1.9, 24.61], [-5.3, 7.76, 24.85], [-5.36, 3.98, 24.92], [-0.59, 5.94, 25.22], [-2.69, 2.02, 25.21], [-3.48, 4.21, 25.87], [-3.7, 7.23, 25.91], [-7.4, 3.81, 7.02], [-7.4, 0.14, 7.02], [-8.04, 5.92, 7.69], [-10.26, 1.97, 7.47], [-0.17, 0.12, 7.88], [-0.17, 3.83, 7.88], [-5.92, 5.92, 8.03], [-8.18, 1.98, 8.03], [-9.26, 4.49, 8.98], [-9.26, 7.35, 8.98], [-6.43, 3.44, 9.62], [-6.43, 0.51, 9.63], [-10.69, 5.92, 10.29], [-8.84, 1.97, 10.3], [-8.16, 0.02, 10.66], [-8.16, 3.92, 10.66], [-7.45, 5.92, 10.91], [-5.53, 1.97, 11.05], [-9.79, 4.48, 11.81], [-9.79, 7.35, 11.81], [-7.1, 3.41, 12.42], [-7.1, 0.53, 12.42], [-8.23, 5.92, 13.16], [-10.13, 1.97, 13.19], [0.0, 0.0, 13.52], [0.0, 3.94, 13.52], [-6.12, 5.92, 13.85], [-8.02, 1.97, 13.88], [-9.15, 4.48, 14.62], [-9.15, 7.36, 14.62], [-6.44, 3.41, 15.28], [-6.44, 0.53, 15.28], [-10.73, 5.92, 16.01], [-8.83, 1.97, 16.05], [-8.13, 0.0, 16.38], [-8.13, 3.94, 16.38], [-7.42, 5.92, 16.7], [-5.52, 1.97, 16.74], [-9.81, 4.48, 17.48], [-9.81, 7.36, 17.48], [-7.1, 3.41, 18.13], [-7.1, 0.53, 18.13], [-8.23, 5.92, 18.87], [-10.13, 1.97, 18.91], [0.0, 0.0, 19.23], [0.0, 3.94, 19.23], [-6.12, 5.92, 19.56], [-8.02, 1.97, 19.6], [-9.15, 4.48, 20.34], [-9.15, 7.36, 20.34], [-6.46, 3.43, 20.96], [-6.47, 0.53, 20.97], [-10.72, 5.98, 21.7], [-8.81, 1.97, 21.83], [-8.11, 7.88, 22.11], [-8.11, 3.97, 22.08], [-7.44, 5.91, 22.49], [-5.54, 1.97, 22.44], [-9.93, 4.37, 23.01], [-9.81, 7.4, 23.25], [-6.94, 3.35, 23.73], [-7.02, 0.52, 23.83], [-8.14, 6.04, 24.72], [-10.35, 2.02, 24.7], [-10.78, 7.86, 25.05], [-10.7, 4.1, 24.81], [-6.09, 5.89, 25.37], [-8.18, 2.09, 25.11], [-8.88, 4.18, 25.56], [-8.86, 7.88, 25.87], [-0.32, 3.21, 48.96], [-9.57, 5.5, 48.98], [-0.44, 6.97, 47.1], [-2.29, 4.29, 47.11], [-0.46, 2.93, 44.73], [-9.33, 5.86, 44.72], [-0.38, 7.03, 42.68], [-2.19, 4.4, 42.68], [-0.38, 3.09, 40.57], [-9.41, 5.72, 40.57], [-0.38, 7.03, 38.45], [-2.19, 4.4, 38.45], [-0.38, 3.09, 36.33], [-9.41, 5.72, 36.33], [-0.38, 7.03, 34.21], [-2.19, 4.4, 34.21], [-0.46, 3.07, 32.15], [-9.36, 5.82, 32.16], [-0.39, 6.95, 29.96], [-2.12, 4.44, 29.85], [-0.29, 3.19, 28.06], [-9.41, 5.71, 28.23], [-3.94, 5.84, 48.96], [-2.35, 0.24, 48.98], [-4.05, 1.71, 47.1], [-5.9, 6.92, 47.11], [-4.07, 5.56, 44.73], [-2.1, 0.6, 44.72], [-4.0, 1.77, 42.68], [-5.8, 7.03, 42.68], [-4.0, 5.72, 40.57], [-2.19, 0.46, 40.57], [-4.0, 1.77, 38.45], [-5.8, 7.03, 38.45], [-4.0, 5.72, 36.33], [-2.19, 0.46, 36.33], [-4.0, 1.77, 34.21], [-5.8, 7.03, 34.21], [-4.06, 5.62, 32.05], [-2.23, 0.66, 32.07], [-4.01, 1.67, 29.9], [-5.71, 7.11, 30.05], [-4.14, 5.67, 27.54], [-1.56, 0.73, 27.58], [-7.55, 0.58, 48.96], [-5.96, 2.87, 48.98], [-7.66, 4.34, 47.1], [-9.51, 1.66, 47.11], [-7.69, 0.3, 44.73], [-5.72, 3.23, 44.72], [-7.61, 4.4, 42.68], [-9.41, 1.77, 42.68], [-7.61, 0.46, 40.57], [-5.8, 3.09, 40.57], [-7.61, 4.4, 38.45], [-9.41, 1.77, 38.45], [-7.61, 0.46, 36.33], [-5.8, 3.09, 36.33], [-7.61, 4.4, 34.21], [-9.41, 1.77, 34.21], [-7.58, 0.29, 32.14], [-5.62, 3.1, 32.03], [-7.51, 4.19, 29.66], [-9.44, 1.89, 29.96], [-7.9, 0.15, 28.09], [-6.26, 2.76, 27.36]], "relaxed_positions_A": [[-1.98, 3.81, 7.02], [-1.98, 0.14, 7.02], [-2.62, 5.92, 7.69], [-4.84, 1.97, 7.47], [-5.59, 0.12, 7.88], [-5.59, 3.83, 7.88], [-0.51, 5.92, 8.03], [-2.76, 1.98, 8.03], [-3.84, 4.49, 8.98], [-3.84, 7.35, 8.98], [-1.02, 3.44, 9.62], [-1.02, 0.51, 9.63], [-5.27, 5.92, 10.29], [-3.43, 1.97, 10.3], [-2.74, 0.02, 10.66], [-2.74, 3.92, 10.66], [-2.03, 5.92, 10.91], [-0.11, 1.97, 11.05], [-4.37, 4.48, 11.81], [-4.37, 7.35, 11.81], [-1.68, 3.41, 12.42], [-1.68, 0.53, 12.42], [-2.81, 5.92, 13.16], [-4.71, 1.97, 13.19], [-5.42, 0.0, 13.52], [-5.42, 3.94, 13.52], [-0.7, 5.92, 13.85], [-2.61, 1.97, 13.88], [-3.73, 4.48, 14.62], [-3.73, 7.36, 14.62], [-1.03, 3.41, 15.28], [-1.03, 0.53, 15.28], [-5.31, 5.92, 16.01], [-3.41, 1.97, 16.05], [-2.71, 0.0, 16.38], [-2.71, 3.94, 16.38], [-2.01, 5.92, 16.7], [-0.1, 1.97, 16.74], [-4.39, 4.48, 17.48], [-4.39, 7.36, 17.48], [-1.68, 3.41, 18.13], [-1.68, 0.53, 18.13], [-2.81, 5.92, 18.87], [-4.71, 1.97, 18.91], [-5.42, 0.0, 19.23], [-5.42, 3.94, 19.23], [-0.7, 5.92, 19.56], [-2.61, 1.97, 19.6], [-3.73, 4.48, 20.34], [-3.73, 7.36, 20.34], [-1.07, 3.35, 20.94], [-1.0, 0.5, 21.01], [-5.32, 5.88, 21.71], [-3.39, 1.96, 21.79], [-2.69, 7.89, 22.09], [-2.69, 3.93, 22.06], [-2.0, 5.91, 22.35], [-0.11, 1.99, 22.48], [-4.38, 4.46, 23.18], [-4.39, 7.32, 23.14], [-1.68, 3.46, 23.85], [-1.68, 0.5, 23.89], [-2.66, 5.86, 24.51], [-4.72, 1.91, 24.61], [-5.29, 7.77, 24.85], [-5.35, 3.98, 24.93], [-0.6, 5.94, 25.2], [-2.7, 2.02, 25.23], [-3.48, 4.22, 25.85], [-3.68, 7.25, 25.9], [-7.4, 3.81, 7.02], [-7.4, 0.14, 7.02], [-8.04, 5.92, 7.69], [-10.26, 1.97, 7.47], [-0.17, 0.12, 7.88], [-0.17, 3.83, 7.88], [-5.92, 5.92, 8.03], [-8.18, 1.98, 8.03], [-9.26, 4.49, 8.98], [-9.26, 7.35, 8.98], [-6.43, 3.44, 9.62], [-6.43, 0.51, 9.63], [-10.69, 5.92, 10.29], [-8.84, 1.97, 10.3], [-8.16, 0.02, 10.66], [-8.16, 3.92, 10.66], [-7.45, 5.92, 10.91], [-5.53, 1.97, 11.05], [-9.79, 4.48, 11.81], [-9.79, 7.35, 11.81], [-7.1, 3.41, 12.42], [-7.1, 0.53, 12.42], [-8.23, 5.92, 13.16], [-10.13, 1.97, 13.19], [0.0, 0.0, 13.52], [0.0, 3.94, 13.52], [-6.12, 5.92, 13.85], [-8.02, 1.97, 13.88], [-9.15, 4.48, 14.62], [-9.15, 7.36, 14.62], [-6.44, 3.41, 15.28], [-6.44, 0.53, 15.28], [-10.73, 5.92, 16.01], [-8.83, 1.97, 16.05], [-8.13, 0.0, 16.38], [-8.13, 3.94, 16.38], [-7.42, 5.92, 16.7], [-5.52, 1.97, 16.74], [-9.81, 4.48, 17.48], [-9.81, 7.36, 17.48], [-7.1, 3.41, 18.13], [-7.1, 0.53, 18.13], [-8.23, 5.92, 18.87], [-10.13, 1.97, 18.91], [0.0, 0.0, 19.23], [0.0, 3.94, 19.23], [-6.12, 5.92, 19.56], [-8.02, 1.97, 19.6], [-9.15, 4.48, 20.34], [-9.15, 7.36, 20.34], [-6.46, 3.43, 20.96], [-6.47, 0.53, 20.97], [-10.72, 5.98, 21.7], [-8.81, 1.96, 21.84], [-8.11, 7.89, 22.12], [-8.11, 3.96, 22.1], [-7.44, 5.91, 22.49], [-5.54, 1.97, 22.45], [-9.94, 4.36, 22.99], [-9.81, 7.41, 23.25], [-6.93, 3.34, 23.74], [-7.02, 0.52, 23.84], [-8.14, 6.07, 24.73], [-10.35, 2.02, 24.71], [-10.78, 7.86, 25.06], [-10.7, 4.1, 24.82], [-6.08, 5.89, 25.37], [-8.18, 2.09, 25.13], [-8.88, 4.19, 25.54], [-8.87, 7.89, 25.87], [-0.31, 3.23, 48.93], [-9.56, 5.52, 48.96], [-0.43, 6.99, 47.08], [-2.27, 4.31, 47.08], [-0.45, 2.95, 44.7], [-9.31, 5.88, 44.7], [-0.37, 7.05, 42.66], [-2.17, 4.43, 42.66], [-0.37, 3.11, 40.54], [-9.4, 5.74, 40.54], [-0.37, 7.05, 38.42], [-2.17, 4.43, 38.42], [-0.37, 3.11, 36.31], [-9.4, 5.74, 36.31], [-0.37, 7.05, 34.19], [-2.17, 4.43, 34.19], [-0.46, 3.06, 32.13], [-9.36, 5.82, 32.13], [-0.41, 6.93, 29.95], [-2.15, 4.42, 29.81], [-0.29, 3.18, 28.05], [-9.4, 5.72, 28.21], [-3.92, 5.86, 48.93], [-2.33, 0.26, 48.96], [-4.04, 1.73, 47.08], [-5.88, 6.94, 47.08], [-4.06, 5.58, 44.7], [-2.09, 0.62, 44.7], [-3.98, 1.8, 42.66], [-5.79, 7.05, 42.66], [-3.98, 5.74, 40.54], [-2.17, 0.48, 40.54], [-3.98, 1.8, 38.42], [-5.79, 7.05, 38.42], [-3.98, 5.74, 36.31], [-2.17, 0.48, 36.31], [-3.98, 1.8, 34.19], [-5.79, 7.05, 34.19], [-4.05, 5.62, 32.05], [-2.23, 0.65, 32.04], [-4.01, 1.68, 29.87], [-5.7, 7.12, 30.05], [-4.16, 5.67, 27.55], [-1.57, 0.73, 27.61], [-7.53, 0.6, 48.93], [-5.94, 2.89, 48.96], [-7.65, 4.36, 47.08], [-9.5, 1.68, 47.08], [-7.67, 0.32, 44.7], [-5.7, 3.25, 44.7], [-7.59, 4.43, 42.66], [-9.4, 1.8, 42.66], [-7.59, 0.48, 40.54], [-5.79, 3.11, 40.54], [-7.59, 4.43, 38.42], [-9.4, 1.8, 38.42], [-7.59, 0.48, 36.31], [-5.79, 3.11, 36.31], [-7.59, 4.43, 34.19], [-9.4, 1.8, 34.19], [-7.59, 0.3, 32.13], [-5.63, 3.1, 32.01], [-7.51, 4.23, 29.69], [-9.43, 1.91, 29.94], [-7.87, 0.15, 28.11], [-6.24, 2.81, 27.4]], "largest_force_eV_per_A": 0.013}, "notes_on_the_results": {"warnings": ["Spin–orbit coupling may close or invert PbSe's gap, so its edges may be out by a few tenths of an eV.", "The comparison with measurements had no search of the whole zone, and took every spin–orbit shift from r²SCAN, so it doesn't test how the edges of PbSe are found here."]}, "run_times": ["structure search with the learned potential PET-MAD and D3 (206 atoms): 547 s on 16 vCPUs (AMD EPYC).", "r²SCAN+rVV10 potentials and edges of a bulk crystal in our DFT code, 2 runs (2 to 20 atoms): 4 to 13 s each on 16 vCPUs (AMD EPYC).", "HSE06 band edges of a bulk crystal in our DFT code (20 atoms): 14 s on 60 vCPUs (AMD EPYC).", "HSE06 band edges of a bulk crystal in our DFT code (2 atoms): 6 s on 16 vCPUs (AMD EPYC).", "r²SCAN+rVV10 relaxation of a slab in our DFT code, 3 runs (66 to 206 atoms): 63 to 1,042 s each on 16 vCPUs (AMD EPYC, Intel Xeon).", "r²SCAN+rVV10 single point of a slab in our DFT code, 3 runs (66 to 206 atoms): 48 to 549 s each on 16 vCPUs (AMD EPYC).", "HSE06 band edges of YScO₃, at listed points and over the zone, in our DFT code (20 atoms): 14 s on 16 vCPUs (AMD EPYC).", "HSE06 band edges of PbSe, at listed points and over the zone, in our DFT code (2 atoms): 9 s on 16 vCPUs (Intel Xeon).", "HSE06 band edges of PbSe over the zone, without and with spin–orbit coupling, each started from r²SCAN, in our DFT code (2 atoms): 41 s on 16 vCPUs (Intel Xeon)."]}